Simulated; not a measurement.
{"material": "P-4m2 AlGaAs₂(100) [zincblende (110)] on P6₃mc CdS(11-20)", "family": "junctions of semiconductors and insulators", "design": {"substrate": "CdS", "film": "AlGaAs2", "fit": 1}, "method": "One abrupt interface between two stoichiometric slabs in vacuum, at 0 K, with the film strained to the substrate. Indices are on the axes of each space group's standard setting. Each crystal was relaxed beforehand in r²SCAN+rVV10 in VASP. The learned potential PET-MAD ranked its faces and endings, and with D3 chose the arrangement, and but for magnetic metals and some other magnets set the film's thinning and inner displacements and each slab's far face, which DFT holds as they are. r²SCAN+rVV10 in our DFT code (PAW, 480 eV, dipole correction) relaxed up to 6 Å on each side of the interface, and the same atoms of each slab alone, for up to three pairs of endings. The values are those of the pair with the highest work of separation less the cost of its two cuts, which is the potential's less what the bare slabs gain in DFT. Band edges are those of the unstrained bulk crystals in HSE06, plus any spin–orbit shift from r²SCAN in VASP, lined up by the atoms' potentials in each slab's middle, and followed to the interface along any field there.", "check_against_measurements": {"summary": "The valence offsets were compared with published measurements on 103 pairs, whatever face was measured, and the conduction offsets on 40, many of them derived from measured gaps. They were 0.91 and 0.93 eV off (root mean square). Half of the valence offsets were within 0.38 eV, but 19 missed by over 1 eV, and the worst by 3.9 eV. Sorted afterwards, those with a face that is said to be made neutral by a partly filled plane, or with a warning of a field, did no better than predicting no change, and those with a gap of over 6 eV were about 1.2 eV off. The work and the dipole are unchecked. About a fifth of the library was added after this comparison: most of its magnets, ordered alloys and semimetals, every crystal of over 24 atoms, and those with Pr, Nd or a noble gas.", "properties": {"valence offset": {"bar": "missed, with a mean error in a change of 0.92 eV, against a bar of 0.35 and 1.76 for predicting no change", "least_change_taken_as_resolved": "0.95 eV"}, "conduction offset": {"bar": "missed, with a mean error in a change of 0.70 eV, against a bar of 0.35 and 1.42 for predicting no change", "least_change_taken_as_resolved": "0.95 eV"}}}, "warnings": ["Under this face, AlGaAs₂'s ordered cell has planes with unlike shares of Ga and Al, where a random alloy's are alike. So its bare levels and the values belong to this ordering and ending, and needn't be the alloy's.", "AlGaAs₂ is a small ordered cell, which stands for a crystal whose mixed atoms are usually disordered. Its gap and band edges may differ from a random one's by a few tenths of an eV.", "Nothing tests how far the two crystals would react in time, or whether this interface could be grown. Other faces, endings or oxygen contents can give very different values."], "caution": "Some of these results are doubtful; see the notes after them.", "substrate": {"formula": "CdS", "space_group": "P6_3mc", "lattice_lengths_A": [4.149, 4.149, 6.761], "face": "(11-20)", "cells_in_the_ending": 1, "outer_planes_before_relaxing": "Cd₂S₂, Cd₂S₂ at 2.1 Å", "on_the_relaxed_bare_face": "each element's outermost atom lies at a depth of 0.0 Å for S and 0.6 Å for Cd", "hse06_gap_eV": 2.19, "r2scan_rvv10_gap_without_spin_orbit_coupling_eV": 1.59, "spin_orbit_coupling_included": true, "bare_ionisation_energy_eV": 6.67, "bare_electron_affinity_eV": 4.48}, "film": {"formula": "AlGaAs2", "space_group": "P-4m2", "lattice_lengths_A": [3.996, 3.996, 5.672], "face": "(100)", "cells_in_the_ending": 1, "outer_planes_before_relaxing": "AlAs, GaAs at 2.0 Å", "on_the_relaxed_bare_face": "each element's outermost atom lies at a depth of 0.0 Å for As, 0.6 Å for Al and 2.1 Å for Ga", "note": "The lattice lengths are the unstrained crystal's, and the bare levels the strained film's.", "hse06_gap_eV": 1.75, "r2scan_rvv10_gap_without_spin_orbit_coupling_eV": 1.46, "spin_orbit_coupling_included": true, "bare_ionisation_energy_eV": 5.54, "bare_electron_affinity_eV": 3.79}, "fit": "6 cells of AlGaAs₂(100) on 3 of CdS(11-20), with [011] along [1-100], in 145.8 Å² and 252 atoms; the film is strained by +3.7% and +3.4% in the plane and −1.7% along its normal", "values": {"valence_offset_eV": 1.09, "conduction_offset_eV": 0.65, "work_of_separation_J_per_m2": 0.82, "shortest_distance_across_A": 2.25, "interface_dipole_eV": -0.05, "alignment": "staggered (type II), with the lower conduction edge in CdS and the higher valence edge in AlGaAs₂"}, "standard_errors": {}, "definitions": {"valence_offset_eV": "The film's valence edge less the substrate's.", "conduction_offset_eV": "The film's conduction edge less the substrate's.", "work_of_separation_J_per_m2": "The energy to part the interface into two relaxed slabs, with the film still strained.", "shortest_distance_across_A": "The shortest distance between an atom of the substrate and one of the film.", "interface_dipole_eV": "How far joining raises the film's levels against the substrate's, from where a common vacuum level puts them."}, "search": ["the learned potential PET-MAD, with D3's dispersion, relaxed 32 placings of 2 pairs of endings, and has a work of separation of 0.82 J/m² for this one", "CdS ends, before relaxing and in one cell of its face, in Cd₂S₂, Cd₂S₂ at 2.1 Å", "AlGaAs₂ ends, before relaxing and in one cell of its face, in AlAs, GaAs at 2.0 Å", "AlGaAs₂'s indices are on its ordered cell's axes, and its (100) is the (110) face of its parent zincblende"], "other_endings": ["in the same DFT with AlGaAs₂ ending in GaAs, AlAs at 2.0 Å, which ranks 0.21 J/m² behind: valence offset +1.07 eV, conduction offset +0.62 eV, dipole +0.02 eV and work of separation 0.61 J/m², with a bare ionisation energy of 5.63 eV for AlGaAs₂ and Ga–S nearest across (its joined cell's furthest atom, of Cd, moved 0.90 Å)"], "bonding": "shortest distance across 2.25 Å (Al–S, the film's atom first); contacts within 1.17 times their covalent radii and 0.7 Å of both atoms' shortest: Al–S 2.7 per nm² at 2.25–2.35 Å, As–S 1.4 per nm² at 2.31–2.34 Å, Al–Cd 2.1 per nm² at 2.50–2.99 Å, As–Cd 2.7 per nm² at 2.55–2.65 Å", "structure": {"cell_A": [[0.0, 7.187, 0.0], [-20.282, 0.0, 0.0], [0.0, 0.0, 53.76]], "symbols": "Cd Cd S S Cd Cd S S Cd Cd S S Cd Cd S S Cd Cd S S Cd Cd S S Cd Cd S S Cd Cd S S Cd Cd S S Cd Cd S S Cd Cd S S Cd Cd S S Cd Cd S S Cd Cd S S Cd Cd S S Cd Cd S S Cd Cd S S Cd Cd S S Cd Cd S S Cd Cd S S Cd Cd S S Cd Cd S S Cd Cd S S Cd Cd S S Cd Cd S S Cd Cd S S Cd Cd S S Ga As Al As Ga As Al As Ga As Al As Ga As Al As Ga As Al As Ga As Al As Ga As Al As Ga As Al As Ga As Al As Ga As Al As Ga As Al As Ga As Al As Ga As Al As Ga As Al As Ga As Al As Ga As Al As Ga As Al As Ga As Al As Ga As Al As Ga As Al As Ga As Al As Ga As Al As Ga As Al As Ga As Al As Ga As Al As Ga As Al As Ga As Al As Ga As Al As Ga As Al As Ga As Al As Ga As Al As Ga As Al As Ga As Al As Ga As Al As Ga As Al As Ga As Al As", "substrate_atoms": 108, "positions_from_the_learned_potential_A": [[-13.85, 4.38, 7.23], [-10.47, 2.8, 7.23], [-9.4, 4.92, 6.61], [-12.78, 2.27, 6.61], [-13.53, 1.17, 8.73], [-10.15, 6.02, 8.73], [-9.33, 1.24, 8.83], [-12.72, 5.95, 8.83], [-13.54, 4.77, 10.92], [-10.16, 2.42, 10.92], [-9.33, 4.81, 10.85], [-12.71, 2.37, 10.85], [-13.52, 1.2, 12.95], [-10.14, 5.99, 12.95], [-9.3, 1.2, 12.95], [-12.68, 5.99, 12.95], [-13.52, 4.79, 15.02], [-10.14, 2.4, 15.02], [-9.3, 4.79, 15.02], [-12.68, 2.4, 15.02], [-13.52, 1.2, 17.1], [-10.14, 5.99, 17.1], [-9.3, 1.2, 17.1], [-12.68, 5.99, 17.1], [-13.63, 4.77, 19.09], [-10.19, 2.26, 19.17], [-9.29, 4.61, 19.11], [-12.71, 2.43, 19.2], [-13.66, 1.23, 21.2], [-10.01, 5.54, 21.33], [-9.2, 0.76, 20.98], [-12.48, 6.18, 20.86], [-13.07, 5.53, 23.11], [-10.25, 1.56, 23.03], [-9.3, 4.11, 23.38], [-12.61, 2.51, 23.27], [-7.09, 4.38, 7.23], [-3.71, 2.8, 7.23], [-2.64, 4.92, 6.61], [-6.02, 2.27, 6.61], [-6.77, 1.17, 8.73], [-3.39, 6.02, 8.73], [-2.57, 1.24, 8.83], [-5.96, 5.95, 8.83], [-6.78, 4.77, 10.92], [-3.4, 2.42, 10.92], [-2.57, 4.81, 10.85], [-5.95, 2.37, 10.85], [-6.76, 1.2, 12.95], [-3.38, 5.99, 12.95], [-2.54, 1.2, 12.95], [-5.92, 5.99, 12.95], [-6.76, 4.79, 15.02], [-3.38, 2.4, 15.02], [-2.54, 4.79, 15.02], [-5.92, 2.4, 15.02], [-6.76, 1.2, 17.1], [-3.38, 5.99, 17.1], [-2.54, 1.2, 17.1], [-5.92, 5.99, 17.1], [-6.74, 4.66, 19.09], [-3.41, 2.49, 19.08], [-2.53, 4.86, 19.2], [-5.93, 2.25, 19.24], [-6.67, 0.83, 21.21], [-3.42, 6.08, 21.17], [-2.57, 1.35, 21.14], [-5.92, 5.6, 21.3], [-6.72, 4.29, 23.4], [-3.3, 1.53, 23.53], [-2.48, 6.15, 23.56], [-5.91, 1.79, 23.45], [-0.33, 4.38, 7.23], [-17.23, 2.8, 7.23], [-16.16, 4.92, 6.61], [-19.54, 2.27, 6.61], [-0.01, 1.17, 8.73], [-16.91, 6.02, 8.73], [-16.1, 1.24, 8.83], [-19.48, 5.95, 8.83], [-0.02, 4.77, 10.92], [-16.93, 2.42, 10.92], [-16.09, 4.81, 10.85], [-19.47, 2.37, 10.85], [-20.28, 1.2, 12.95], [-16.9, 5.99, 12.95], [-16.06, 1.2, 12.95], [-19.44, 5.99, 12.95], [-20.28, 4.79, 15.02], [-16.9, 2.4, 15.02], [-16.06, 4.79, 15.02], [-19.44, 2.4, 15.02], [-20.28, 1.2, 17.1], [-16.9, 5.99, 17.1], [-16.06, 1.2, 17.1], [-19.44, 5.99, 17.1], [-20.26, 4.99, 19.26], [-16.96, 2.46, 19.09], [-16.13, 4.86, 19.26], [-19.49, 2.58, 19.13], [-0.06, 1.68, 21.34], [-16.97, 6.12, 21.34], [-16.13, 1.32, 21.2], [-19.46, 6.45, 21.18], [-20.18, 5.81, 23.53], [-16.82, 2.32, 23.5], [-15.97, 4.75, 23.29], [-19.54, 3.28, 23.25], [-13.64, 1.43, 46.49], [-12.62, 6.48, 47.15], [-13.39, 5.37, 45.09], [-12.52, 3.01, 45.0], [-13.4, 1.76, 43.03], [-12.55, 6.56, 43.06], [-13.4, 5.37, 41.08], [-12.53, 3.0, 41.08], [-13.4, 1.78, 39.11], [-12.54, 6.6, 39.11], [-13.4, 5.37, 37.15], [-12.53, 3.0, 37.15], [-13.4, 1.78, 35.18], [-12.54, 6.6, 35.18], [-13.4, 5.37, 33.22], [-12.53, 3.0, 33.22], [-13.4, 1.78, 31.25], [-12.54, 6.6, 31.25], [-13.42, 5.36, 29.3], [-12.53, 3.02, 29.24], [-13.45, 1.7, 27.35], [-12.47, 6.62, 27.4], [-13.39, 5.39, 25.56], [-12.44, 3.05, 25.52], [-17.02, 3.83, 46.49], [-16.0, 1.68, 47.15], [-16.77, 0.58, 45.09], [-15.9, 5.41, 45.0], [-16.78, 4.16, 43.03], [-15.93, 1.77, 43.06], [-16.78, 0.57, 41.08], [-15.91, 5.39, 41.08], [-16.78, 4.18, 39.11], [-15.92, 1.81, 39.11], [-16.78, 0.57, 37.15], [-15.91, 5.39, 37.15], [-16.78, 4.18, 35.18], [-15.92, 1.81, 35.18], [-16.78, 0.57, 33.22], [-15.91, 5.39, 33.22], [-16.78, 4.18, 31.25], [-15.92, 1.81, 31.25], [-16.81, 0.55, 29.32], [-15.93, 5.39, 29.23], [-16.88, 4.09, 27.3], [-15.95, 1.77, 27.35], [-16.95, 0.61, 25.42], [-15.89, 5.51, 25.46], [-3.5, 1.43, 46.49], [-2.48, 6.48, 47.15], [-3.25, 5.37, 45.09], [-2.38, 3.01, 45.0], [-3.26, 1.76, 43.03], [-2.41, 6.56, 43.06], [-3.26, 5.37, 41.08], [-2.39, 3.0, 41.08], [-3.26, 1.78, 39.11], [-2.4, 6.6, 39.11], [-3.26, 5.37, 37.15], [-2.39, 3.0, 37.15], [-3.26, 1.78, 35.18], [-2.4, 6.6, 35.18], [-3.26, 5.37, 33.22], [-2.39, 3.0, 33.22], [-3.26, 1.78, 31.25], [-2.4, 6.6, 31.25], [-3.27, 5.34, 29.33], [-2.39, 2.99, 29.32], [-3.27, 1.73, 27.39], [-2.43, 6.53, 27.36], [-3.32, 5.26, 25.45], [-2.41, 2.94, 25.46], [-0.12, 6.22, 46.49], [-19.38, 4.08, 47.15], [-20.15, 2.97, 45.09], [-19.28, 0.62, 45.0], [-20.16, 6.55, 43.03], [-19.31, 4.17, 43.06], [-20.16, 2.97, 41.08], [-19.29, 0.6, 41.08], [-20.16, 6.57, 39.11], [-19.3, 4.2, 39.11], [-20.16, 2.97, 37.15], [-19.29, 0.6, 37.15], [-20.16, 6.57, 35.18], [-19.3, 4.2, 35.18], [-20.16, 2.97, 33.22], [-19.29, 0.6, 33.22], [-20.16, 6.57, 31.25], [-19.3, 4.2, 31.25], [-20.16, 2.92, 29.29], [-19.31, 0.55, 29.28], [-20.22, 6.41, 27.38], [-19.36, 4.03, 27.23], [-20.25, 2.63, 25.3], [-19.39, 0.31, 25.4], [-6.88, 3.83, 46.49], [-5.86, 1.68, 47.15], [-6.63, 0.58, 45.09], [-5.76, 5.41, 45.0], [-6.64, 4.16, 43.03], [-5.79, 1.77, 43.06], [-6.64, 0.57, 41.08], [-5.77, 5.39, 41.08], [-6.64, 4.18, 39.11], [-5.78, 1.81, 39.11], [-6.64, 0.57, 37.15], [-5.77, 5.39, 37.15], [-6.64, 4.18, 35.18], [-5.78, 1.81, 35.18], [-6.64, 0.57, 33.22], [-5.77, 5.39, 33.22], [-6.64, 4.18, 31.25], [-5.78, 1.81, 31.25], [-6.63, 0.63, 29.27], [-5.76, 5.45, 29.34], [-6.58, 4.28, 27.35], [-5.78, 1.88, 27.32], [-6.66, 0.71, 25.34], [-5.77, 5.55, 25.43], [-10.26, 6.22, 46.49], [-9.24, 4.08, 47.15], [-10.01, 2.97, 45.09], [-9.14, 0.62, 45.0], [-10.02, 6.55, 43.03], [-9.17, 4.17, 43.06], [-10.02, 2.97, 41.08], [-9.15, 0.6, 41.08], [-10.02, 6.57, 39.11], [-9.16, 4.2, 39.11], [-10.02, 2.97, 37.15], [-9.15, 0.6, 37.15], [-10.02, 6.57, 35.18], [-9.16, 4.2, 35.18], [-10.02, 2.97, 33.22], [-9.15, 0.6, 33.22], [-10.02, 6.57, 31.25], [-9.16, 4.2, 31.25], [-10.01, 3.04, 29.27], [-9.14, 0.69, 29.31], [-9.97, 6.75, 27.3], [-9.09, 4.4, 27.39], [-9.89, 3.19, 25.48], [-9.15, 0.82, 25.33]], "relaxed_positions_A": [[-13.85, 4.38, 7.23], [-10.47, 2.8, 7.23], [-9.4, 4.92, 6.61], [-12.78, 2.27, 6.61], [-13.53, 1.17, 8.73], [-10.15, 6.02, 8.73], [-9.33, 1.24, 8.83], [-12.72, 5.95, 8.83], [-13.54, 4.77, 10.92], [-10.16, 2.42, 10.92], [-9.33, 4.81, 10.85], [-12.71, 2.37, 10.85], [-13.52, 1.2, 12.95], [-10.14, 5.99, 12.95], [-9.3, 1.2, 12.95], [-12.68, 5.99, 12.95], [-13.52, 4.79, 15.02], [-10.14, 2.4, 15.02], [-9.3, 4.79, 15.02], [-12.68, 2.4, 15.02], [-13.52, 1.2, 17.1], [-10.14, 5.99, 17.1], [-9.3, 1.2, 17.1], [-12.68, 5.99, 17.1], [-13.63, 4.77, 19.1], [-10.2, 2.26, 19.18], [-9.28, 4.61, 19.11], [-12.71, 2.43, 19.2], [-13.66, 1.23, 21.23], [-10.02, 5.53, 21.34], [-9.19, 0.75, 20.96], [-12.45, 6.2, 20.82], [-13.1, 5.48, 23.05], [-10.26, 1.52, 23.03], [-9.29, 4.09, 23.38], [-12.59, 2.53, 23.28], [-7.09, 4.38, 7.23], [-3.71, 2.8, 7.23], [-2.64, 4.92, 6.61], [-6.02, 2.27, 6.61], [-6.77, 1.17, 8.73], [-3.39, 6.02, 8.73], [-2.57, 1.24, 8.83], [-5.96, 5.95, 8.83], [-6.78, 4.77, 10.92], [-3.4, 2.42, 10.92], [-2.57, 4.81, 10.85], [-5.95, 2.37, 10.85], [-6.76, 1.2, 12.95], [-3.38, 5.99, 12.95], [-2.54, 1.2, 12.95], [-5.92, 5.99, 12.95], [-6.76, 4.79, 15.02], [-3.38, 2.4, 15.02], [-2.54, 4.79, 15.02], [-5.92, 2.4, 15.02], [-6.76, 1.2, 17.1], [-3.38, 5.99, 17.1], [-2.54, 1.2, 17.1], [-5.92, 5.99, 17.1], [-6.74, 4.66, 19.1], [-3.41, 2.49, 19.09], [-2.52, 4.85, 19.19], [-5.92, 2.25, 19.23], [-6.68, 0.84, 21.23], [-3.41, 6.06, 21.19], [-2.56, 1.33, 21.12], [-5.91, 5.61, 21.29], [-6.71, 4.29, 23.4], [-3.29, 1.54, 23.53], [-2.48, 6.16, 23.58], [-5.9, 1.79, 23.46], [-0.33, 4.38, 7.23], [-17.23, 2.8, 7.23], [-16.16, 4.92, 6.61], [-19.54, 2.27, 6.61], [-0.01, 1.17, 8.73], [-16.91, 6.02, 8.73], [-16.1, 1.24, 8.83], [-19.48, 5.95, 8.83], [-0.02, 4.77, 10.92], [-16.93, 2.42, 10.92], [-16.09, 4.81, 10.85], [-19.47, 2.37, 10.85], [-20.28, 1.2, 12.95], [-16.9, 5.99, 12.95], [-16.06, 1.2, 12.95], [-19.44, 5.99, 12.95], [-20.28, 4.79, 15.02], [-16.9, 2.4, 15.02], [-16.06, 4.79, 15.02], [-19.44, 2.4, 15.02], [-20.28, 1.2, 17.1], [-16.9, 5.99, 17.1], [-16.06, 1.2, 17.1], [-19.44, 5.99, 17.1], [-20.26, 4.98, 19.27], [-16.96, 2.48, 19.09], [-16.14, 4.88, 19.26], [-19.49, 2.58, 19.12], [-0.04, 1.69, 21.36], [-16.97, 6.14, 21.37], [-16.12, 1.33, 21.16], [-19.47, 6.46, 21.17], [-20.16, 5.81, 23.53], [-16.79, 2.33, 23.47], [-15.94, 4.77, 23.28], [-19.53, 3.29, 23.26], [-13.64, 1.43, 46.5], [-12.62, 6.47, 47.17], [-13.4, 5.37, 45.1], [-12.53, 3.01, 45.02], [-13.41, 1.76, 43.04], [-12.55, 6.56, 43.07], [-13.4, 5.36, 41.09], [-12.53, 3.0, 41.09], [-13.41, 1.78, 39.13], [-12.55, 6.6, 39.13], [-13.4, 5.36, 37.16], [-12.53, 3.0, 37.16], [-13.41, 1.78, 35.2], [-12.55, 6.6, 35.2], [-13.4, 5.36, 33.23], [-12.53, 3.0, 33.23], [-13.41, 1.78, 31.27], [-12.55, 6.6, 31.27], [-13.42, 5.36, 29.32], [-12.54, 3.01, 29.25], [-13.46, 1.69, 27.35], [-12.47, 6.62, 27.43], [-13.37, 5.41, 25.54], [-12.43, 3.06, 25.55], [-17.02, 3.83, 46.5], [-16.0, 1.68, 47.17], [-16.78, 0.58, 45.1], [-15.91, 5.41, 45.02], [-16.79, 4.16, 43.04], [-15.93, 1.77, 43.07], [-16.78, 0.57, 41.09], [-15.91, 5.39, 41.09], [-16.79, 4.17, 39.13], [-15.93, 1.8, 39.13], [-16.78, 0.57, 37.16], [-15.91, 5.39, 37.16], [-16.79, 4.17, 35.2], [-15.93, 1.8, 35.2], [-16.78, 0.57, 33.23], [-15.91, 5.39, 33.23], [-16.79, 4.17, 31.27], [-15.93, 1.8, 31.27], [-16.8, 0.55, 29.32], [-15.94, 5.37, 29.23], [-16.87, 4.07, 27.28], [-15.95, 1.75, 27.36], [-16.93, 0.63, 25.38], [-15.88, 5.52, 25.47], [-3.5, 1.43, 46.5], [-2.48, 6.47, 47.17], [-3.26, 5.37, 45.1], [-2.38, 3.01, 45.02], [-3.26, 1.76, 43.04], [-2.41, 6.56, 43.07], [-3.26, 5.36, 41.09], [-2.39, 3.0, 41.09], [-3.27, 1.78, 39.13], [-2.41, 6.6, 39.13], [-3.26, 5.36, 37.16], [-2.39, 3.0, 37.16], [-3.27, 1.78, 35.2], [-2.41, 6.6, 35.2], [-3.26, 5.36, 33.23], [-2.39, 3.0, 33.23], [-3.27, 1.78, 31.27], [-2.41, 6.6, 31.27], [-3.28, 5.34, 29.33], [-2.4, 2.98, 29.33], [-3.27, 1.73, 27.39], [-2.43, 6.53, 27.37], [-3.31, 5.26, 25.45], [-2.41, 2.94, 25.47], [-0.12, 6.22, 46.5], [-19.38, 4.08, 47.17], [-20.16, 2.97, 45.1], [-19.29, 0.62, 45.02], [-20.17, 6.55, 43.04], [-19.31, 4.17, 43.07], [-20.16, 2.97, 41.09], [-19.29, 0.6, 41.09], [-20.17, 6.57, 39.13], [-19.31, 4.2, 39.13], [-20.16, 2.97, 37.16], [-19.29, 0.6, 37.16], [-20.17, 6.57, 35.2], [-19.31, 4.2, 35.2], [-20.16, 2.97, 33.23], [-19.29, 0.6, 33.23], [-20.17, 6.57, 31.27], [-19.31, 4.2, 31.27], [-20.16, 2.91, 29.29], [-19.31, 0.54, 29.29], [-20.22, 6.41, 27.39], [-19.36, 4.02, 27.23], [-20.24, 2.62, 25.3], [-19.39, 0.3, 25.42], [-6.88, 3.83, 46.5], [-5.86, 1.68, 47.17], [-6.64, 0.58, 45.1], [-5.77, 5.41, 45.02], [-6.64, 4.16, 43.04], [-5.79, 1.77, 43.07], [-6.64, 0.57, 41.09], [-5.77, 5.39, 41.09], [-6.65, 4.17, 39.13], [-5.79, 1.8, 39.13], [-6.64, 0.57, 37.16], [-5.77, 5.39, 37.16], [-6.65, 4.17, 35.2], [-5.79, 1.8, 35.2], [-6.64, 0.57, 33.23], [-5.77, 5.39, 33.23], [-6.65, 4.17, 31.27], [-5.79, 1.8, 31.27], [-6.64, 0.63, 29.28], [-5.77, 5.44, 29.35], [-6.59, 4.28, 27.36], [-5.78, 1.88, 27.32], [-6.67, 0.7, 25.34], [-5.77, 5.55, 25.44], [-10.26, 6.22, 46.5], [-9.24, 4.08, 47.17], [-10.02, 2.97, 45.1], [-9.15, 0.62, 45.02], [-10.02, 6.55, 43.04], [-9.17, 4.17, 43.07], [-10.02, 2.97, 41.09], [-9.15, 0.6, 41.09], [-10.03, 6.57, 39.13], [-9.17, 4.2, 39.13], [-10.02, 2.97, 37.16], [-9.15, 0.6, 37.16], [-10.03, 6.57, 35.2], [-9.17, 4.2, 35.2], [-10.02, 2.97, 33.23], [-9.15, 0.6, 33.23], [-10.03, 6.57, 31.27], [-9.17, 4.2, 31.27], [-10.02, 3.04, 29.27], [-9.15, 0.69, 29.32], [-9.98, 6.75, 27.3], [-9.09, 4.4, 27.4], [-9.88, 3.2, 25.48], [-9.15, 0.82, 25.33]], "largest_force_eV_per_A": 0.048}, "notes_on_the_results": {"warnings": ["The joined cell has rearranged, moving an atom of S in CdS by 1.4 Å, and another search could end elsewhere."]}, "run_times": ["structure search with the learned potential PET-MAD and D3 (252 atoms): 490 s on 16 vCPUs (AMD EPYC).", "r²SCAN+rVV10 potentials and edges of a bulk crystal in our DFT code, 2 runs (4 atoms): 5 to 7 s each on 16 vCPUs (Intel Xeon).", "HSE06 band edges of a bulk crystal in our DFT code, 2 runs (4 atoms): 9 to 23 s each on 16 vCPUs (AMD EPYC, Intel Xeon).", "r²SCAN+rVV10 relaxation of a slab in our DFT code, 5 runs (108 to 252 atoms): 51 to 963 s each on 16 vCPUs (AMD EPYC).", "r²SCAN+rVV10 single point of a slab in our DFT code, 2 runs (252 atoms): 382 to 476 s each on 60 vCPUs (AMD EPYC).", "r²SCAN+rVV10 single point of a slab in our DFT code, 3 runs (108 to 144 atoms): 78 to 282 s each on 16 vCPUs (AMD EPYC)."]}